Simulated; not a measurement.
{"property": "nucleation of a metal on a surface: a small cluster, flat against heaped", "metal": "Mg", "atoms": 3, "substrate": "bare Si(100), with buckled dimers (p(2×2))", "series": ["Mg clusters on bare Si(100), with buckled dimers (p(2×2)), by the number of atoms", "Clusters of 3 atoms on bare Si(100), with buckled dimers (p(2×2)), by the metal", "Clusters of 3 Mg atoms, by the substrate"], "slab": "The slab was cut from the bulk crystal, with 7 atomic layers and an H-capped back. The lowest 2 layers and their H are held. Its cell has 72 atoms. The p(2×2) buckling stands in for the real face's closely related c(4×2).", "method": "Plane-wave PAW DFT, with a dipole correction, a 2×2 k-mesh shifted off Γ and 0.03 eV of Gaussian smearing, from which the energies are extrapolated to none. r²SCAN+rVV10 (cutoff 510 eV) chose the structures. PBEsol (510 eV) and rev-vdW-DF2 (510 eV) relaxed those again wherever they give a value, with no wider search. All are on r²SCAN+rVV10's lattice. In the DFT code each final energy had a search for lower electronic states with collinear spins, which doesn't try every magnetic order. There is no spin–orbit, zero-point or thermal term, and no vibrations were calculated. The free atom is in each method's lowest state, which needn't be the real atom's.", "search": "The learned potentials PET-MAD-S v1.6.0 and PET-OMat-S v1.0.0 (with D3) and a third one relaxed 434 random, grown and altered starts, some of them as deep as the lone adatom, and any that split or came within 4.3 Å of its periodic image was dropped. r²SCAN+rVV10 at 450 eV on a 1×1 k-mesh shifted off Γ began to relax 16 of their low structures, and went on with 8, of which 3 had the full settings. A potential also chose some of the relaxations' steps, but every structure here ends on DFT's own forces (at most 0.06 eV/Å, or 0.08 in the other relaxed methods). PBEsol's values for the lone adatom are from another structure, which another search had chosen, and which is 0.13 eV lower in that method. rev-vdW-DF2's values for the lone adatom are from another structure, which another search had chosen, and which is 0.11 eV lower in that method. The lone adatom was relaxed from a structure that another search had found.", "definitions": "A cluster is heaped if an atom sits on top of others, or stands over 1.2 Å above one and clearly further from the slab, so an upright one counts. Any other is called flat, and can be tilted, puckered or even three-dimensional. Either may be a saddle. One under which a bond of the slab has parted counts apart, as reacted. Reactions, alloying and defects weren't searched for. But for their difference, the energies are of the lower of flat and heaped, and a positive binding is a gain.", "known_errors": "This method missed our own marks against measurements. In r²SCAN+rVV10, dimers' binding on metals had a median error of 47% (0.09 eV; always guessing the measured median gives 34%), too strong in 6 of 14, with the right sign in 10 of 11 changes over 0.1 eV. Lone atoms' binding, nearly all on metals, had a median error of 26% (0.53 eV; always guessing the measured median gives 15%), too strong in 21 of 26, with the right sign in 48 of 62 changes over 0.1 eV. Whether the flat cluster of six is the lower gave the observed wetting in 50 of 59 pairs, and wrongly said 'wets' in 9 and 'does not wet' in 0, while guessing that metals alone are wetted gets 50. No nitride, silica or passivated face was among these. A search of twice the effort from another seed, on 25 random pairs of this sort, ended over 0.1 eV lower for 8 of 129 structures and as much higher for 1 (by at most 1.2 eV, or 11% of that one's binding against free atoms). It found 6 forms that the first hadn't, and missed 3. With a denser mesh (and a metal one layer thicker) or a wider sheet, the binding per atom of 12 clusters of four against free atoms moved by at most 0.09 eV (2%). Heaped less flat moved by at most 0.11 eV (10% of its mean size), but for one case whose new search missed the lowest heap, by 2.0 eV.", "doubts": ["Some of these results are doubtful; see the notes after them."], "energies_eV": {"heaped less flat, for the whole cluster (positive if flat is lower)": {"r²SCAN+rVV10": 1.46}, "binding per atom, against lone adatoms": {"r²SCAN+rVV10": -0.17, "PBEsol": 0.01, "rev-vdW-DF2": -0.08}, "binding of the last atom, against a lone adatom": {"r²SCAN+rVV10": -0.36, "PBEsol": 0.11, "rev-vdW-DF2": 0.02}, "energy per atom over the bulk metal": {"r²SCAN+rVV10": -0.24, "PBEsol": -0.16, "rev-vdW-DF2": -0.24}, "binding per atom, against free atoms": {"r²SCAN+rVV10": 2.06, "PBEsol": 1.87, "rev-vdW-DF2": 1.61}}, "agreement_on_the_sign": {"binding per atom, against lone adatoms": "too close to tell, as a value is within 0.04 eV of zero"}, "changes_of_form": ["In PBEsol the heaped cluster fell apart.", "In rev-vdW-DF2 the heaped cluster fell apart.", "Of the heaped structures that r²SCAN+rVV10 followed, 1 fell apart and 2 became flat. So the one that is given may be barely stable, or a saddle."], "structures_in_r²SCAN+rVV10": {"surface_cell_ang": [[10.87, 0.0], [0.0, 10.87]], "flat": {"shape": "planar", "raised_atoms": 0, "distances_between_neighbours_ang": [3.06, 3.56], "each_atom's_nearest_in_the_slab_ang": ["Si 2.69, Si 2.73, Si 2.88", "Si 2.59, Si 2.63, Si 2.89", "Si 2.63, Si 2.67, Si 2.96"], "heights_over_the_clean_slab's_highest_atom_but_H_ang": [1.22, 1.26, 1.33], "largest_move_of_a_slab_atom_but_H_ang": 0.6, "atoms'_Hirshfeld_moments_muB": [0.2, 0.0, 0.1], "moment_of_the_cell_muB": 0.0, "highest_filled_and_lowest_empty_level_on_the_mesh_from_the_vacuum_eV": [-4.04, -3.56], "binding_within_the_cluster_lifted_off_and_frozen_eV": 0.3, "binding_of_that_frozen_cluster_to_the_slab_eV": 5.88, "distance_to_its_periodic_image_ang": 5.8, "atoms_from_its_middle_ang": ["Mg 0.15 1.40 -0.05", "Mg -2.63 -0.82 -0.01", "Mg 2.48 -0.59 0.06"], "nearest_slab_atoms_ang": ["Si -4.58 -1.71 -1.47", "Si 4.53 -0.02 -1.49", "Si -1.99 1.08 -1.72", "Si 1.86 -2.69 -1.45", "Si 0.85 3.61 -1.43", "Si -0.08 1.93 -2.87", "Si -2.88 -0.79 -2.89", "Si 2.83 -1.01 -2.85"]}, "heaped": {"shape": "planar", "raised_atoms": 1, "distances_between_neighbours_ang": [3.08, 3.13], "each_atom's_nearest_in_the_slab_ang": ["Si 2.62, Si 2.69", "Si 2.63, Si 2.64, Si 2.96", "Si 4.67"], "heights_over_the_clean_slab's_highest_atom_but_H_ang": [1.44, 1.32, 4.21], "largest_move_of_a_slab_atom_but_H_ang": 0.66, "atoms'_Hirshfeld_moments_muB": [0.2, 0.2, 0.1], "moment_of_the_cell_muB": 2.0, "highest_filled_and_lowest_empty_level_on_the_mesh_from_the_vacuum_eV": [-3.71, -3.27], "binding_within_the_cluster_lifted_off_and_frozen_eV": 0.28, "binding_of_that_frozen_cluster_to_the_slab_eV": 4.44, "distance_to_its_periodic_image_ang": 8.5, "atoms_from_its_middle_ang": ["Mg 0.56 -0.31 -0.88", "Mg -1.70 1.84 -1.00", "Mg 1.14 -1.53 1.88"], "nearest_slab_atoms_ang": ["Si 2.52 0.34 -2.50", "Si -3.79 1.33 -2.52", "Si -1.15 3.97 -2.47", "Si -0.17 -2.30 -2.53", "Si -2.09 2.29 -3.91", "Si 0.84 -0.62 -3.90"]}}, "lone_adatom": {"binding_against_the_free_atom_eV": {"r²SCAN+rVV10": 2.23, "PBEsol": 1.86, "rev-vdW-DF2": 1.69}, "in_r²SCAN+rVV10": {"each_atom's_nearest_in_the_slab_ang": ["Si 2.62, Si 2.63"], "heights_over_the_clean_slab's_highest_atom_but_H_ang": [0.76], "largest_move_of_a_slab_atom_but_H_ang": 0.84, "bader_charge_e": 1.39, "atoms'_Hirshfeld_moments_muB": [0.0], "moment_of_the_cell_muB": 0.0, "highest_filled_and_lowest_empty_level_on_the_mesh_from_the_vacuum_eV": [-4.66, -3.88]}}, "free_atom's_unpaired_electrons": {"r²SCAN+rVV10": 0.0, "PBEsol": 0.0, "rev-vdW-DF2": 0.0, "HSE06+D3(BJ)": 0.0}, "bulk_metal_cohesive_energy_eV": {"r²SCAN+rVV10": 1.82, "PBEsol": 1.72, "rev-vdW-DF2": 1.37}, "clean_slab_in_r²SCAN+rVV10": {"band_edges_from_the_vacuum_on_a_2x2_mesh_through_Gamma_eV": [-5.36, -4.98]}, "other_runs": "Those of the lone adatom, the clean slab and the other references are in this pair's record of two atoms, and each smaller cluster's in its own.", "notes_on_the_results": {"doubts": ["Under the lone adatom, a slab atom over 4.5 Å away moved by 0.8 Å, so its energy may include a change of the surface itself.", "The program questioned the state or energy of the lone adatom in HSE06+D3(BJ) (dispersion_reference_change), the heaped cluster of 2 in HSE06+D3(BJ) (dispersion_reference_change) and the clean slab in HSE06+D3(BJ) (dispersion_reference_change)."]}, "run_times": ["relaxations with a learned potential, and not DFT, 3 runs (75 atoms): 1 to 13 s each on one shared H100.", "search for a cluster's structures on the learned potential PET-MAD-S v1.6.0 (75 atoms): 411 s on 8 vCPUs (Intel Xeon).", "search for a cluster's structures on the learned potential PET-OMat-S v1.0.0 (75 atoms): 190 s on 8 vCPUs (Intel Xeon).", "r²SCAN+rVV10 points of a first look at a cluster, in the DFT code, 4 runs (75 atoms): 10 to 12 s each on one H100.", "r²SCAN+rVV10 points of a first look at a cluster (first steps chosen on PET-OMat-S v1.0.0, corrected to them), in the DFT code, 6 runs (75 atoms): 16 to 20 s each on one H100.", "r²SCAN+rVV10 points of a first look at a cluster (first steps chosen on PET-MAD-S v1.6.0, corrected to them), in the DFT code, 6 runs (75 atoms): 17 to 22 s each on one H100.", "r²SCAN+rVV10 points that relax a cluster (first steps chosen on PET-MAD-S v1.6.0, corrected to them), in the DFT code, 4 runs (75 atoms): 18 to 47 s each on one H100.", "r²SCAN+rVV10 points that relax a cluster, with the search for lower states, in the DFT code (75 atoms): 17 s on one H100.", "r²SCAN+rVV10 points that relax a cluster, with the search for lower states (first steps chosen on PET-MAD-S v1.6.0, corrected to them), in the DFT code (75 atoms): 37 s on one H100.", "r²SCAN+rVV10 points that relax a cluster (first steps chosen on PET-OMat-S v1.0.0, corrected to them), in the DFT code, 3 runs (75 atoms): 14 to 50 s each on one H100.", "r²SCAN+rVV10 points that relax a cluster, with the search for lower states (first steps chosen on PET-OMat-S v1.0.0, corrected to them), in the DFT code (75 atoms): 100 s on one H100.", "search for a cluster's structures at the lone adatom's depth, on the learned potential PET-MAD-S v1.6.0 (75 atoms): 68 s on 16 vCPUs (Intel Xeon).", "search for a cluster's structures at the lone adatom's depth, on the learned potential PET-OMat-S v1.0.0 (75 atoms): 54 s on 16 vCPUs (AMD EPYC).", "PBEsol points that relax a cluster, with the search for lower states, in the DFT code, 2 runs (75 atoms): 18 to 36 s each on one H100.", "rev-vdW-DF2 points that relax a cluster, with the search for lower states, in the DFT code (75 atoms): 16 s on one H100.", "r²SCAN+rVV10 single points of a cluster lifted off its slab, with the search for lower states, in the DFT code, 2 runs (3 atoms): 10 to 13 s each on one H100.", "PBEsol points that relax a cluster, with the search for lower states (first steps chosen on PET-OMat-S v1.0.0, corrected to them), in the DFT code (75 atoms): 53 s on one H100.", "rev-vdW-DF2 points that relax a cluster, with the search for lower states (first steps chosen on PET-OMat-S v1.0.0, corrected to them), in the DFT code (75 atoms): 58 s on one H100."]}